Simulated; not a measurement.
{"property": "segregation of a dopant, solute or vacancy to a planar fault", "host": "Ge", "host_structure": "diamond-cubic", "fault": "extrinsic stacking fault on (1 1 1)", "guest": "V on a site of Ge, at a charge of +1", "series": ["Guests on sites of Ge at the extrinsic stacking fault on (1 1 1) in diamond-cubic Ge"], "definition": "A segregation energy is that of the cell with the guest at a site, less that with it at the reference, 11.1 Å from the fault's middle. A negative one means that the fault binds the guest. The cell has a uniform background of opposite charge, and no free carriers. The record is for this charge alone, which needn't be the stable one.", "method": "r²SCAN in VASP 6.6.1, with plane waves and PAW, in a fixed periodic cell of 168 sites, in which the faults lie 23 Å apart and the guest 13.9 Å from its images. The learned potential PET-MAD, which knows no charge, relaxed 24 starts, with the guest or its neighbours pushed off each site. r²SCAN relaxed every atom, from each ideal site, shaken and without symmetry. It took the PAW files Ge and V_sv, and our own optimiser moved the atoms. Any Bader charges are critic2's, on VASP's grid, and any moments are within the PAW spheres. The plane waves had a cutoff of 350 eV, with Gaussian smearing of 0.01 eV, and energies are taken to zero width. The k-mesh was 2×2×1, shifted off Γ. Each final structure was run with and without spin, unless it had closed shells and a gap of over 0.4 eV, and the lower state kept. HSE06 and PBEsol repeated the main sites as single points on r²SCAN's structures, at 350 and 350 eV. The structures were scaled by 1.004 for PBEsol, which brings the pure host to that functional's own volume. HSE06 began from r²SCAN's spin, at the one k-point (¼, ¼, ¼) and with a coarser grid for the orbitals, and its energies add r²SCAN's change from those to its own mesh and grid. There is no spin–orbit coupling, and no vibration or temperature. Neighbours are listed out to 3.00 Å, or to 1.22 times the nearest one's distance if that is more. The clean fault's and the perfect crystal's values are from smaller cells, with their own meshes and cutoffs. VASP's warning BRMIX is harmless where it comes from starting a charged cell with neutral atoms' densities.", "known_errors": "No segregation energy has been checked against a measurement. Wider or longer cells moved ten guests' energies by 0.003 eV (3%) on average, and at most by 0.019. A search with about three times the starts, and harder shakes, changed one of 32 cases drawn at random by over 0.01 eV: an interstitial H, by 0.08. None of those guests had a lone pair. Any checks and tests that are quoted were made in another program, our DFT code, on like cells. On 33 cases in semiconductors, the two programs' segregation energies differed on average by 0.005 eV (2%) in r²SCAN and 0.004 (2%) in HSE06, and at most by 0.04 of 1.5 eV.", "doubts": ["Some of these results are doubtful; see the notes after them."], "segregation_energy_on_the_site_nearest_the_fault's_middle_eV": {"r2SCAN": -0.008, "HSE06": -0.01, "PBEsol": -0.009}, "agreement": "Every method is within 0.01 of zero.", "lowest_site_near_the_fault": {"height_ang": -5.35, "segregation_energy_eV": {"r2SCAN": -0.024, "HSE06": -0.022, "PBEsol": -0.03}}, "sites": [{"height_ang": -1.23, "segregation_energy_eV": {"r2SCAN": -0.008, "HSE06": -0.01, "PBEsol": -0.009}, "r2SCAN": {"without_the_guest": {"stacking": "cubic", "neighbours_ang": "4 Ge at 2.459"}, "neighbours_ang": "3 Ge at 2.478, 1 Ge at 2.480", "move_off_the_site_ang": 0.06, "bader_charge_e": 1.0, "moment_muB": 2.1, "gap_on_a_mesh_that_misses_the_band_edges_eV": 0.0}}, {"height_ang": -2.05, "segregation_energy_eV": {"r2SCAN": 0.024, "HSE06": 0.017, "PBEsol": 0.028}, "r2SCAN": {"without_the_guest": {"stacking": "hexagonal", "neighbours_ang": "3 Ge at 2.460, 1 Ge at 2.480"}, "neighbours_ang": "3 Ge at 2.478, 1 Ge at 2.485", "move_off_the_site_ang": 0.01, "bader_charge_e": 1.0, "moment_muB": 2.1, "gap_on_a_mesh_that_misses_the_band_edges_eV": 0.0}}, {"height_ang": -4.53, "segregation_energy_eV": {"r2SCAN": 0.004}, "r2SCAN": {"without_the_guest": {"stacking": "hexagonal", "neighbours_ang": "3 Ge at 2.460, 1 Ge at 2.480"}, "neighbours_ang": "3 Ge at 2.478, 1 Ge at 2.486", "move_off_the_site_ang": 0.02, "bader_charge_e": 1.0, "moment_muB": 2.12, "gap_on_a_mesh_that_misses_the_band_edges_eV": 0.0}}, {"height_ang": -5.35, "segregation_energy_eV": {"r2SCAN": -0.024, "HSE06": -0.022, "PBEsol": -0.03}, "r2SCAN": {"without_the_guest": {"stacking": "cubic", "neighbours_ang": "4 Ge at 2.460"}, "neighbours_ang": "3 Ge at 2.478, 1 Ge at 2.480", "move_off_the_site_ang": 0.04, "bader_charge_e": 1.0, "moment_muB": 2.11, "gap_on_a_mesh_that_misses_the_band_edges_eV": 0.0}}, {"height_ang": -8.63, "segregation_energy_eV": {"r2SCAN": 0.007}, "r2SCAN": {"without_the_guest": {"stacking": "cubic", "neighbours_ang": "4 Ge at 2.460"}, "neighbours_ang": "4 Ge at 2.473", "move_off_the_site_ang": 0.02, "bader_charge_e": 1.0, "moment_muB": 2.1, "gap_on_a_mesh_that_misses_the_band_edges_eV": 0.0}}, {"height_ang": -11.09, "role": "the reference", "stands_at_eV": 0.0, "r2SCAN": {"without_the_guest": {"stacking": "cubic", "neighbours_ang": "4 Ge at 2.460"}, "neighbours_ang": "4 Ge at 2.473", "move_off_the_site_ang": 0.02, "bader_charge_e": 1.0, "moment_muB": 2.11, "gap_on_a_mesh_that_misses_the_band_edges_eV": 0.0}}], "clean_fault_r2SCAN": {"energy_mJ_per_m2": 71.8, "expansion_along_the_normal_ang": 0.043, "volume_for_each_site_ang3": 22.95}, "perfect_crystal_r2SCAN": {"space_group": "Fd-3m (227)", "unstrained_cell_to_which_the_indices_refer": {"a_ang": 5.68, "b_ang": 5.68, "c_ang": 5.68, "alpha": 90.0, "beta": 90.0, "gamma": 90.0}, "bulk_modulus_at_fixed_shape_and_sites_GPa": 73, "unstrained_gap_on_its_own_denser_mesh_eV": 0.37}, "structures_r2SCAN": {"about": "The atoms are those nearest the guest, in Å from it, with z along the fault's normal.", "cell_ang": [[12.049, -6.957, 0.0], [0.0, 13.913, 0.0], [0.0, 0.0, 22.998]], "at_a_height_of_-1.23_ang": ["V 0.000 0.000 0.000", "Ge -0.005 -0.003 2.475", "Ge -2.039 -1.176 -0.774", "Ge 2.038 -1.177 -0.778", "Ge -0.001 2.354 -0.778", "Ge -2.033 -1.173 -3.234", "Ge -0.001 2.345 -3.237", "Ge 2.030 -1.172 -3.237", "Ge 2.029 -3.480 0.052", "Ge -2.001 3.498 0.051", "Ge 2.002 3.499 0.052", "Ge 4.031 -0.014 0.052", "Ge -2.029 -3.482 0.051", "Ge -4.031 -0.015 0.051", "Ge -0.001 0.000 -4.043", "Ge -1.992 1.150 3.350", "Ge 1.988 1.148 3.352", "Ge -0.001 -2.299 3.350"], "at_the_reference": ["V 0.000 0.000 0.000", "Ge 0.001 0.000 2.471", "Ge -0.002 -2.337 -0.809", "Ge -2.025 1.167 -0.809", "Ge 2.025 1.169 -0.808", "Ge 2.026 1.169 -3.255", "Ge -0.003 -2.344 -3.257", "Ge -2.032 1.169 -3.257", "Ge 2.025 3.479 0.010", "Ge 4.025 0.014 0.010", "Ge -2.028 3.477 0.009", "Ge 1.997 -3.495 0.009", "Ge -2.002 -3.495 0.010", "Ge -4.027 0.014 0.010", "Ge -1.995 -1.152 3.314", "Ge -0.001 2.305 3.314", "Ge 1.996 -1.153 3.314"]}, "notes_on_the_results": {"doubts": ["In HSE06 a structure had a closed gap at its one k-point.", "At some sites the cell has almost no gap, so a level is partly filled, and the guest needn't have the cell's charge."]}, "run_times": ["r²SCAN relaxation of the perfect crystal, in VASP (2 atoms): 169 s on 16 vCPUs (AMD EPYC).", "r²SCAN relaxation of a fault, with single points of it and of the perfect crystal, in VASP (14 atoms): 325 s on 32 vCPUs (AMD EPYC).", "a search of a guest's sites and forms on the learned potential PET-MAD (168 atoms): 94 s on 16 vCPUs (AMD EPYC).", "r²SCAN runs of the wide cell without a guest, in VASP, 2 runs (168 atoms): 338 to 1,621 s each on 32 vCPUs (AMD EPYC).", "r²SCAN relaxation and single point of a guest at one site, in VASP, 6 runs (168 atoms): 6,782 to 9,169 s each on 32 vCPUs (AMD EPYC).", "HSE06 single points on r²SCAN's structures, in VASP, 4 runs (168 atoms): 3,414 to 4,820 s each on 32 vCPUs (AMD EPYC).", "PBEsol search for the perfect crystal's volume, in VASP (2 atoms): 15 s on 16 vCPUs (AMD EPYC).", "PBEsol single points on r²SCAN's structures, in VASP, 4 runs (168 atoms): 1,260 to 4,582 s each on 32 vCPUs (AMD EPYC, Intel Xeon)."]}